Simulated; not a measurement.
{"property": "local vibrational modes of a defect", "host": "zinc-blende AlAs", "formula": "AlAs", "defect": "Si on a site of Al paired with a vacancy of Al", "symbol": "Si_Al–v_Al", "charge": "-1", "method": "Plane-wave PAW DFT in VASP 6.6.1, in the meta-GGA r²SCAN, was to relax the defect in a supercell, of 64 sites with a 2×2×2 k-mesh, and find its modes by finite displacements. The form and spin that it starts from were the lowest at this charge in HSE06, in a search of many sites, shapes and spins in our DFT code, on an earlier build, in which this charge is stable for some Fermi levels. That leaves out states whose carrier spreads into the host's bands. Such a search misses a lower form in about 4% of cases.", "no_result_in_r²SCAN_in_that_cell": "Its highest filled level and its lowest empty one nearly coincide. So it has no wavenumbers here, which doesn't show that the real defect lacks local modes.", "run_times": ["r²SCAN relaxation, force constants and local modes, in VASP, with no result: 773 s on 32 vCPUs (Intel Xeon)."]}